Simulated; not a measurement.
{"formula": "CmSb3O9", "space_group": "Cmcm", "property": "magnetic ground state among collinear orders", "method": {"name": "r²SCAN", "program": "dft", "known_error": "On compounds of Ce, Yb and the actinides in our tests, it told rightly whether a magnet has a net moment or is an antiferromagnet in 29 of 41, and gave moments to 30 of 43 that have no magnetic order."}, "notes": ["The moments are spins alone, and a site's is that within a sphere whose radius is about 0.4 of its atom's shortest bond.", "The values with spin–orbit coupling rest on a further run, with no atom moved and the spins started along c. All the others leave it out.", "Nearly all the compounds of Cm from which the hull is built are copies of like elements' compounds, so a missing competing phase is likelier than usual.", "The gap in r²SCAN is typically 20 to 30% too narrow, by our tests."], "caution": "Some of these results are doubtful; see the notes after them.", "structure": {"cell": {"a": 6.561, "b": 8.837, "c": 11.656}, "sites": [["Cm", "4c", 0, 0.2525, 0.25], ["Sb", "4a", 0, 0, 0], ["Sb", "8f", 0, 0.3781, 0.5925], ["O", "4c", 0, 0.5533, 0.25], ["O", "8f", 0, 0.1629, 0.6173], ["O", "8f", 0, 0.3945, 0.0745], ["O", "16h", 0.1953, 0.1135, 0.1008]], "relaxed_in": "r²SCAN", "starting_structure": "a guess, made by putting other elements into another crystal's structure, with its cell estimated from like compounds, by learned potentials and a fit to DFT's volumes"}, "values": {"magnetic_order": "antiferromagnetic", "kind_of_order_is_decided_in_this_method": false, "net_moment_μB_per_formula_unit": 0.0, "site_moments_μB": {"Cm": [6.5, -6.5]}, "with_spin_orbit": {"sizes_of_spin_moments_μB": {"Cm": 6.32}}, "without_it_on_the_same_k_points": {"sizes_of_spin_moments_μB": {"Cm": 6.5}}, "list_of_orders": [{"order": "spins opposed in all of the Cm–Cm pairs at 5.50 Å, all at 6.69 Å and none at 7.29 Å", "energy_meV_per_magnetic_atom": -0.3}, {"order": "spins opposed in all of the Cm–Cm pairs at 5.50 Å, none at 6.69 Å and all at 7.29 Å", "energy_meV_per_magnetic_atom": -0.3}, {"order": "the ground state's order (spins opposed in none of the Cm–Cm pairs at 5.50 Å, all at 6.69 Å and all at 7.29 Å)", "energy_meV_per_magnetic_atom": -0.2}, {"order": "spins opposed in half of the Cm–Cm pairs at 5.50 Å, half at 6.69 Å and all at 7.29 Å", "energy_meV_per_magnetic_atom": -0.2}, {"order": "parallel spins", "energy_meV_per_magnetic_atom": 0}]}, "ground_state": {"method": "r²SCAN", "program": "dft", "energy_above_hull_meV_per_atom": 0}, "notes_on_the_results": {"notes": ["By their coarse meshes of k-points, the list's energies can be several meV off.", "The lowest orders that were compared lie within 1 meV per magnetic atom of each other, so in this method the crystal would order only below about 10 K, if at all, unless other pairs of spins couple more strongly.", "The magnetic order is undecided, since the lowest states are too close to rank with confidence. One of them has a net moment of 7.0 μB per formula unit, and the values are for another. Spins are parallel out to 6.56 Å, and opposed in all of the Cm–Cm pairs at 6.69 Å and in all at 7.29 Å. The spins form alternating (001) layers, 5.8 Å apart.", "This is the lowest state found from nine collinear starts. The list's distances and energies, per Cm, are from rougher runs with fewer k-points, on the structure relaxed from parallel spins. With the full k-points, and relaxed only where that promised a gain, this state lies 0.2 meV per Cm below parallel spins. Relaxing this order promised next to no gain, so its structure is the one to which the parallel start relaxed. The order that is lowest in the list has no final run to set against this one, so the pattern of the opposed spins is in doubt. The gap depends on the order: in r²SCAN and on the same k-points, another state, with a net moment of 7.0 μB per formula unit, has a gap that is 0.09 eV narrower. The list leaves out further states, from −0.2 up."]}}